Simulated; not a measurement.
{"material": "I4₁/amd Mo₂N(101) on P-3m1 MgBr₂(0001)", "family": "metals on semiconductors and insulators", "design": {"substrate": "MgBr2", "film": "Mo2N", "fit": 1}, "method": "One abrupt interface between two stoichiometric slabs in vacuum, at 0 K, with the film strained to the substrate. Indices are on the axes of each space group's standard setting. Each crystal was relaxed beforehand in r²SCAN+rVV10 in VASP. The learned potential PET-MAD ranked its faces and endings, and with D3 chose the arrangement, and but for magnetic metals and some other magnets set the film's thinning and inner displacements and each slab's far face, which DFT holds as they are. r²SCAN+rVV10 in our DFT code (PAW, 480 eV, dipole correction) relaxed up to 6 Å on each side of the interface, and the same atoms of each slab alone, for up to three pairs of endings. The values are those of the pair with the highest work of separation less the cost of its two cuts, which is the potential's less what the bare slabs gain in DFT. Band edges are those of the unstrained bulk crystals in HSE06, plus any spin–orbit shift from r²SCAN in VASP, lined up by the atoms' potentials in each slab's middle, and followed to the interface along any field there.", "check_against_measurements": {"summary": "The barriers were compared with published measurements on 249 pairs, whatever face was measured and with a pair's two barriers related by its measured gap, and were 0.45 eV off for electrons and 0.53 for holes (root mean square), with the largest misses on wide gaps. Their differences between two substrates under one metal beat predicting none, though for electrons only narrowly without the gaps of over 5 eV, but those between two metals on one substrate didn't: they were 0.44 eV off against 0.38, though 70% of those measured at 0.2 eV or more had the right sign. The works were compared with those of 62 pairs, mostly from liquid drops on ceramics or glass and then raised by 28% (the median by which the solid metals' calculated surface energies exceed their liquids' measured surface tensions), and were 0.76 J/m² too high on average, most of all on nitrides, SiC and diamond, and their differences were worse than predicting none (1.04 against 0.54 J/m²). The dipole is unchecked. Where two metals' barriers were calculated to differ by 0.65 eV or more, the measured difference was typically a third of that, so a ranking of metals is the calculation's, and may not hold in real contacts. The 25 electron barriers that were calculated at 0.6 eV or less, with 1.5 eV or more for holes, were 0.5 eV too low on average. About a fifth of the library was added after this comparison: most of its magnets, ordered alloys and semimetals, every crystal of over 24 atoms, and those with Pr, Nd or a noble gas. Eleven electron barriers with those metals, seven of them Cr's, were then 0.77 eV off, or 0.43 without Cr on BN, which was 2.2 eV too low. Three more were stopped unfinished.", "properties": {"electron barrier": {"bar": "missed, with an error in a change of substrate of 0.63 eV, against a bar of 0.40 and 1.31 for predicting no change", "least_change_taken_as_resolved": "0.65 eV"}, "hole barrier": {"bar": "missed, with an error in a change of substrate of 0.80 eV, against a bar of 0.40 and 1.71 for predicting no change", "least_change_taken_as_resolved": "0.8 eV"}}, "failed": {"a barrier's change between two metals on one substrate": "an error of 0.44 eV, against a bar of 0.40 and 0.38 for predicting no change", "work of separation": "an error in a change of 1.04 J/m², against a bar of 0.45 and 0.54 for predicting no change"}}, "known_limit": "Against measurements of liquid metals on crystals with a gap, this method's works of separation did worse than predicting no change. They are those of ideal, clean faces, and can be many times the measured ones, above all on diamond, SiC and nitrides.", "warnings": ["Nothing tests how far the two crystals would react in time, or whether this interface could be grown. Other faces, endings or oxygen contents can give very different values."], "substrate": {"formula": "MgBr2", "space_group": "P-3m1", "lattice_lengths_A": [3.824, 3.824, 6.25], "face": "(0001)", "cells_in_the_ending": 1, "outer_planes_before_relaxing": "Br, Mg at 1.5 Å, Br at 3.0 Å", "on_the_relaxed_bare_face": "each element's outermost atom lies at a depth of 0.0 Å for Br and 1.5 Å for Mg", "hse06_gap_eV": 5.46, "r2scan_rvv10_gap_without_spin_orbit_coupling_eV": 5.14, "spin_orbit_coupling_included": true, "bare_ionisation_energy_eV": 7.86, "bare_electron_affinity_eV": 2.4}, "film": {"formula": "Mo2N", "space_group": "I4_1/amd", "lattice_lengths_A": [4.255, 4.255, 7.913], "face": "(101)", "cells_in_the_ending": 1, "outer_planes_before_relaxing": "MoN, Mo at 1.0 Å, Mo at 1.8 Å, MoN at 2.8 Å", "on_the_relaxed_bare_face": "each element's outermost atom lies at a depth of 0.0 Å for N and 0.2 Å for Mo", "note": "The lattice lengths are the unstrained crystal's, and the bare levels the strained film's.", "bare_work_function_eV": 3.89}, "fit": "4 cells of Mo₂N(101) on 6 of MgBr₂(0001), with [1-3-1] along [11-20], in 76.0 Å² and 150 atoms; the film is strained by +1.8% and −2.5% in the plane and +0.3% along its normal", "values": {"electron_barrier_eV": 1.03, "hole_barrier_eV": 4.43, "work_of_separation_J_per_m2": 0.39, "shortest_distance_across_A": 2.97, "interface_dipole_eV": 0.46}, "standard_errors": {}, "definitions": {"electron_barrier_eV": "The substrate's conduction edge less the Fermi level.", "hole_barrier_eV": "The Fermi level less the substrate's valence edge.", "work_of_separation_J_per_m2": "The energy to part the interface into two relaxed slabs, with the film still strained.", "shortest_distance_across_A": "The shortest distance between an atom of the substrate and one of the film.", "interface_dipole_eV": "How far joining raises the film's levels against the substrate's, from where a common vacuum level puts them."}, "search": ["the learned potential PET-MAD, with D3's dispersion, relaxed 48 placings of 3 pairs of endings, and has a work of separation of 0.51 J/m² for this one", "MgBr₂ ends, before relaxing and in one cell of its face, in Br, Mg at 1.5 Å, Br at 3.0 Å", "Mo₂N ends, before relaxing and in one cell of its face, in MoN, Mo at 1.0 Å, Mo at 1.8 Å, MoN at 2.8 Å"], "other_endings": ["in the same DFT with Mo₂N ending in Mo, Mo at 0.8 Å, MoN at 1.8 Å, MoN at 2.8 Å, which ranks 0.18 J/m² behind: electron barrier 0.34 eV, hole barrier 5.12 eV, dipole +0.95 eV and work of separation 0.44 J/m², with a bare work function of 3.68 eV for Mo₂N and Mo–Br nearest across (its joined cell's furthest atom, of Mo, moved 0.96 Å)", "in the same DFT with Mo₂N ending in MoN, MoN at 1.0 Å, Mo at 2.0 Å, Mo at 2.8 Å, which ranks 0.23 J/m² behind: electron barrier 1.02 eV, hole barrier 4.44 eV, dipole +0.56 eV and work of separation 0.35 J/m², with a bare work function of 3.97 eV for Mo₂N and N–Br nearest across (its joined cell's furthest atom, of Mo, moved 0.30 Å)"], "bonding": "shortest distance across 2.97 Å (Mo–Br, the film's atom first); contacts within 1.17 times their covalent radii and 0.7 Å of both atoms' shortest: Mo–Br 1.3 per nm² at 2.97 Å", "structure": {"cell_A": [[-7.647, 0.0, 0.0], [1.912, -9.934, 0.0], [0.0, 0.0, 46.08]], "symbols": "Br Mg Br Br Mg Br Br Mg Br Br Mg Br Br Mg Br Br Mg Br Br Mg Br Br Mg Br Br Mg Br Br Mg Br Br Mg Br Br Mg Br Br Mg Br Br Mg Br Br Mg Br Br Mg Br Br Mg Br Br Mg Br N Mo Mo Mo Mo N N Mo Mo Mo Mo N N Mo Mo Mo Mo N N Mo Mo Mo Mo N N Mo Mo Mo Mo N N Mo Mo Mo Mo N N Mo Mo Mo Mo N N Mo Mo Mo Mo N N Mo Mo Mo Mo N N Mo Mo Mo Mo N N Mo Mo Mo Mo N N Mo Mo Mo Mo N N Mo Mo Mo Mo N N Mo Mo Mo Mo N N Mo Mo Mo Mo N N Mo Mo Mo Mo N", "substrate_atoms": 54, "positions_from_the_learned_potential_A": [[-1.91, -5.52, 6.88], [-3.82, -6.62, 8.39], [-3.82, -4.41, 9.88], [-1.91, -5.52, 13.14], [-3.82, -6.62, 14.64], [-3.82, -4.42, 16.14], [-1.88, -5.48, 19.34], [-3.8, -6.62, 20.73], [-3.83, -4.43, 22.35], [-3.82, -2.21, 6.88], [-5.74, -3.31, 8.39], [-5.73, -1.1, 9.88], [-3.82, -2.21, 13.14], [-5.74, -3.31, 14.64], [-5.74, -1.1, 16.14], [-3.79, -2.21, 19.37], [-5.69, -3.3, 20.86], [-5.63, -1.05, 22.4], [-5.73, -5.52, 6.88], [0.0, -6.62, 8.39], [0.0, -4.41, 9.88], [-5.74, -5.52, 13.14], [0.0, -6.62, 14.64], [0.0, -4.42, 16.14], [-5.73, -5.47, 19.33], [0.01, -6.64, 20.74], [-0.0, -4.42, 22.39], [0.0, -2.21, 6.88], [-1.91, -3.31, 8.39], [-1.91, -1.1, 9.88], [0.0, -2.21, 13.14], [-1.91, -3.31, 14.64], [-1.91, -1.1, 16.14], [0.07, -2.23, 19.38], [-1.89, -3.29, 20.84], [-1.81, -1.1, 22.34], [0.0, -8.83, 6.88], [-1.91, -9.93, 8.39], [-1.91, -7.73, 9.88], [0.0, -8.83, 13.14], [-3.82, 0.0, 14.64], [-1.91, -7.73, 16.14], [0.01, -8.84, 19.29], [-1.84, -9.92, 20.82], [-1.88, -7.71, 22.32], [-3.82, -8.83, 6.88], [-5.74, -9.93, 8.39], [-5.73, -7.73, 9.88], [-3.82, -8.83, 13.14], [0.0, 0.0, 14.64], [-5.74, -7.73, 16.14], [-3.75, -8.86, 19.32], [-5.71, -9.93, 20.73], [-5.72, -7.74, 22.19], [0.79, -9.35, 39.2], [-5.36, -7.89, 38.99], [0.82, -5.82, 38.19], [0.09, -8.38, 37.37], [-1.55, -6.05, 36.55], [0.24, -4.97, 36.4], [-0.52, -7.54, 35.5], [-6.37, -6.48, 35.36], [0.56, -9.07, 34.57], [-0.96, -6.91, 33.56], [-6.01, -6.99, 32.7], [0.12, -8.43, 32.65], [-1.61, -6.01, 31.72], [0.22, -4.97, 31.68], [-0.53, -7.54, 30.81], [-5.39, -7.86, 29.81], [0.58, -5.48, 29.02], [-0.97, -6.9, 28.88], [-6.03, -6.99, 27.98], [0.07, -8.39, 27.82], [-1.59, -6.04, 27.0], [1.05, -6.16, 26.19], [0.51, -9.0, 25.4], [-5.6, -7.6, 25.21], [-0.17, -4.39, 39.2], [-6.31, -2.93, 38.99], [-0.13, -0.85, 38.19], [-0.87, -3.42, 37.37], [-2.51, -1.08, 36.55], [-0.72, -0.01, 36.4], [-1.48, -2.57, 35.5], [-7.32, -1.51, 35.36], [-0.4, -4.1, 34.57], [-1.92, -1.94, 33.56], [-6.96, -2.02, 32.7], [-0.84, -3.47, 32.65], [-2.56, -1.04, 31.72], [-0.74, -0.01, 31.68], [-1.49, -2.57, 30.81], [-6.35, -2.89, 29.81], [-0.38, -0.51, 29.03], [-1.93, -1.92, 28.87], [-6.99, -2.02, 27.97], [-0.89, -3.42, 27.84], [-2.57, -1.09, 26.98], [0.1, -1.21, 26.19], [-0.42, -4.09, 25.35], [-6.57, -2.65, 25.17], [-4.47, -1.9, 39.2], [-2.97, -0.44, 38.99], [-2.52, -8.3, 38.19], [-5.17, -0.93, 37.37], [-4.9, -8.53, 36.55], [-3.11, -7.46, 36.4], [-5.78, -0.09, 35.5], [-2.06, -8.96, 35.36], [-4.7, -1.62, 34.57], [-4.31, -9.39, 33.56], [-1.7, -9.47, 32.7], [-5.14, -0.98, 32.65], [-4.95, -8.49, 31.72], [-3.13, -7.46, 31.68], [-5.79, -0.09, 30.81], [-3.01, -0.4, 29.81], [-2.77, -7.96, 29.04], [-4.31, -9.38, 28.88], [-1.74, -9.47, 27.97], [-5.2, -0.94, 27.81], [-4.94, -8.54, 27.0], [-2.28, -8.65, 26.19], [-4.76, -1.57, 25.35], [-3.23, -0.14, 25.16], [-3.52, -6.87, 39.2], [-2.01, -5.41, 38.99], [-3.48, -3.34, 38.19], [-4.22, -5.9, 37.37], [-5.85, -3.56, 36.55], [-4.06, -2.49, 36.4], [-4.83, -5.06, 35.5], [-3.02, -3.99, 35.36], [-3.74, -6.58, 34.57], [-5.26, -4.42, 33.56], [-2.66, -4.5, 32.7], [-4.18, -5.95, 32.65], [-5.91, -3.53, 31.72], [-4.09, -2.49, 31.68], [-4.83, -5.05, 30.81], [-2.04, -5.36, 29.81], [-3.73, -2.99, 29.02], [-5.27, -4.41, 28.88], [-2.69, -4.5, 27.97], [-4.24, -5.91, 27.82], [-5.89, -3.56, 26.99], [-3.23, -3.69, 26.18], [-3.81, -6.52, 25.4], [-2.25, -5.13, 25.17]], "relaxed_positions_A": [[-1.91, -5.52, 6.88], [-3.82, -6.62, 8.39], [-3.82, -4.41, 9.88], [-1.91, -5.52, 13.14], [-3.82, -6.62, 14.64], [-3.82, -4.42, 16.14], [-1.92, -5.45, 19.41], [-3.84, -6.57, 20.87], [-3.86, -4.39, 22.44], [-3.82, -2.21, 6.88], [-5.74, -3.31, 8.39], [-5.73, -1.1, 9.88], [-3.82, -2.21, 13.14], [-5.74, -3.31, 14.64], [-5.74, -1.1, 16.14], [-3.83, -2.16, 19.44], [-5.73, -3.26, 20.97], [-5.7, -1.03, 22.47], [-5.73, -5.52, 6.88], [0.0, -6.62, 8.39], [0.0, -4.41, 9.88], [-5.74, -5.52, 13.14], [0.0, -6.62, 14.64], [0.0, -4.42, 16.14], [-5.77, -5.44, 19.41], [-0.03, -6.6, 20.88], [-0.04, -4.39, 22.46], [0.0, -2.21, 6.88], [-1.91, -3.31, 8.39], [-1.91, -1.1, 9.88], [0.0, -2.21, 13.14], [-1.91, -3.31, 14.64], [-1.91, -1.1, 16.14], [0.02, -2.19, 19.45], [-1.94, -3.26, 20.94], [-1.88, -1.05, 22.41], [0.0, -8.83, 6.88], [-1.91, -9.93, 8.39], [-1.91, -7.73, 9.88], [0.0, -8.83, 13.14], [-3.82, 0.0, 14.64], [-1.91, -7.73, 16.14], [-0.03, -8.8, 19.37], [-1.9, -9.88, 20.94], [-1.93, -7.66, 22.42], [-3.82, -8.83, 6.88], [-5.74, -9.93, 8.39], [-5.73, -7.73, 9.88], [-3.82, -8.83, 13.14], [0.0, 0.0, 14.64], [-5.74, -7.73, 16.14], [-3.81, -8.8, 19.4], [-5.75, -9.89, 20.88], [-5.76, -7.68, 22.31], [0.96, -9.63, 39.28], [-5.19, -8.17, 39.08], [0.99, -6.1, 38.28], [0.26, -8.67, 37.45], [-1.38, -6.33, 36.63], [0.41, -5.25, 36.49], [-0.35, -7.82, 35.59], [-6.2, -6.76, 35.44], [0.73, -9.35, 34.66], [-0.79, -7.19, 33.65], [-5.84, -7.27, 32.78], [0.29, -8.71, 32.74], [-1.44, -6.29, 31.81], [0.38, -5.26, 31.77], [-0.36, -7.82, 30.9], [-5.38, -7.87, 30.02], [0.72, -5.71, 29.09], [-0.98, -6.94, 29.01], [-5.88, -7.27, 28.06], [0.08, -8.48, 27.94], [-1.51, -6.27, 26.98], [1.05, -6.23, 26.33], [0.51, -9.07, 25.51], [-5.56, -7.73, 25.36], [-0.0, -4.67, 39.28], [-6.14, -3.21, 39.08], [0.03, -1.13, 38.28], [-0.7, -3.7, 37.45], [-2.34, -1.36, 36.63], [-0.55, -0.29, 36.49], [-1.31, -2.85, 35.59], [-7.15, -1.79, 35.44], [-0.23, -4.38, 34.66], [-1.75, -2.22, 33.65], [-6.79, -2.3, 32.78], [-0.67, -3.75, 32.74], [-2.39, -1.32, 31.81], [-0.57, -0.29, 31.77], [-1.32, -2.85, 30.9], [-6.34, -2.91, 30.01], [-0.23, -0.77, 29.08], [-1.95, -1.95, 29.0], [-6.84, -2.31, 28.03], [-0.87, -3.51, 27.99], [-2.45, -1.29, 26.94], [0.14, -1.33, 26.33], [-0.35, -4.27, 25.41], [-6.5, -2.77, 25.29], [-4.3, -2.18, 39.28], [-2.8, -0.72, 39.08], [-2.36, -8.59, 38.28], [-5.0, -1.21, 37.45], [-4.73, -8.81, 36.63], [-2.94, -7.74, 36.49], [-5.61, -0.37, 35.59], [-1.9, -9.24, 35.44], [-4.53, -1.9, 34.66], [-4.14, -9.67, 33.65], [-1.53, -9.75, 32.78], [-4.97, -1.26, 32.74], [-4.78, -8.77, 31.81], [-2.96, -7.74, 31.77], [-5.62, -0.37, 30.9], [-2.99, -0.43, 30.02], [-2.64, -8.19, 29.11], [-4.34, -9.41, 29.02], [-1.59, -9.73, 28.05], [-5.19, -1.02, 27.96], [-4.83, -8.79, 26.97], [-2.27, -8.76, 26.35], [-4.74, -1.64, 25.47], [-3.19, -0.25, 25.3], [-3.35, -7.15, 39.28], [-1.84, -5.69, 39.08], [-3.31, -3.62, 38.28], [-4.05, -6.18, 37.45], [-5.68, -3.85, 36.63], [-3.89, -2.77, 36.49], [-4.66, -5.34, 35.59], [-2.85, -4.28, 35.44], [-3.57, -6.86, 34.66], [-5.1, -4.71, 33.65], [-2.49, -4.79, 32.78], [-4.01, -6.23, 32.74], [-5.74, -3.81, 31.81], [-3.92, -2.77, 31.77], [-4.66, -5.33, 30.9], [-2.02, -5.41, 30.0], [-3.59, -3.22, 29.1], [-5.28, -4.44, 29.01], [-2.55, -4.76, 28.04], [-4.24, -6.0, 27.95], [-5.73, -3.76, 26.93], [-3.17, -3.82, 26.33], [-3.81, -6.61, 25.5], [-2.2, -5.26, 25.27]], "largest_force_eV_per_A": 0.071}, "run_times": ["structure search with the learned potential PET-MAD and D3 (150 atoms): 386 s on 16 vCPUs (AMD EPYC).", "r²SCAN+rVV10 potentials and edges of a bulk crystal in our DFT code (3 atoms): 4 s on 16 vCPUs (AMD EPYC).", "HSE06 band edges of a bulk crystal in our DFT code (3 atoms): 5 s on 16 vCPUs (AMD EPYC).", "r²SCAN+rVV10 relaxation of a slab in our DFT code, 8 runs (54 to 150 atoms): 34 to 1,009 s each on 16 vCPUs (AMD EPYC, Intel Xeon).", "r²SCAN+rVV10 single point of a slab in our DFT code, 7 runs (54 to 150 atoms): 28 to 374 s each on 16 vCPUs (AMD EPYC)."]}